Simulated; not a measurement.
{"material": "F-43m YNiSb(110) on P-4m2 Ga₂AsP(112) [zincblende (110)]", "family": "junctions of semiconductors and insulators", "design": {"substrate": "Ga2AsP", "film": "YNiSb", "fit": 1}, "method": "One abrupt interface between two stoichiometric slabs in vacuum, at 0 K, with the film strained to the substrate. Indices are on the axes of each space group's standard setting. Each crystal was relaxed beforehand in r²SCAN+rVV10 in VASP. The learned potential PET-MAD ranked its faces and endings, and with D3 chose the arrangement, and but for magnetic metals and some other magnets set the film's thinning and inner displacements and each slab's far face, which DFT holds as they are. r²SCAN+rVV10 in our DFT code (PAW, 480 eV, dipole correction) relaxed up to 6 Å on each side of the interface, and the same atoms of each slab alone, for up to three pairs of endings. The values are those of the pair with the highest work of separation less the cost of its two cuts, which is the potential's less what the bare slabs gain in DFT. Band edges are those of the unstrained bulk crystals in HSE06, plus any spin–orbit shift from r²SCAN in VASP, lined up by the atoms' potentials in each slab's middle, and followed to the interface along any field there.", "check_against_measurements": {"summary": "The valence offsets were compared with published measurements on 103 pairs, whatever face was measured, and the conduction offsets on 40, many of them derived from measured gaps. They were 0.91 and 0.93 eV off (root mean square). Half of the valence offsets were within 0.38 eV, but 19 missed by over 1 eV, and the worst by 3.9 eV. Sorted afterwards, those with a face that is said to be made neutral by a partly filled plane, or with a warning of a field, did no better than predicting no change, and those with a gap of over 6 eV were about 1.2 eV off. The work and the dipole are unchecked. About a fifth of the library was added after this comparison: most of its magnets, ordered alloys and semimetals, every crystal of over 24 atoms, and those with Pr, Nd or a noble gas.", "properties": {"valence offset": {"bar": "missed, with a mean error in a change of 0.92 eV, against a bar of 0.35 and 1.76 for predicting no change", "least_change_taken_as_resolved": "0.95 eV"}, "conduction offset": {"bar": "missed, with a mean error in a change of 0.70 eV, against a bar of 0.35 and 1.42 for predicting no change", "least_change_taken_as_resolved": "0.95 eV"}}}, "known_limit": "Our DFT code often warns that a k-mesh, which is shifted off Γ, lacks the crystal's symmetry. For 107 bulk crystals with that warning, the HSE06 gaps were within 0.1 eV of VASP's. Its effect on the slabs is untested.", "warnings": ["Ga₂AsP is a small ordered cell, which stands for a crystal whose mixed atoms are usually disordered. Its gap and band edges may differ from a random one's by a few tenths of an eV.", "Nothing tests how far the two crystals would react in time, or whether this interface could be grown. Other faces, endings or oxygen contents can give very different values."], "substrate": {"formula": "Ga2AsP", "space_group": "P-4m2", "lattice_lengths_A": [3.912, 3.912, 5.561], "face": "(112)", "cells_in_the_ending": 1, "outer_planes_before_relaxing": "Ga₂AsP, Ga₂AsP at 2.0 Å", "on_the_relaxed_bare_face": "each element's outermost atom lies at a depth of 0.0 Å for As, 0.1 Å for P and 0.7 Å for Ga", "hse06_gap_eV": 1.76, "r2scan_rvv10_gap_without_spin_orbit_coupling_eV": 1.45, "spin_orbit_coupling_included": true, "bare_ionisation_energy_eV": 5.39, "bare_electron_affinity_eV": 3.63}, "film": {"formula": "YNiSb", "space_group": "F-43m", "lattice_lengths_A": [6.312, 6.312, 6.312], "face": "(110)", "cells_in_the_ending": 1, "outer_planes_before_relaxing": "YNiSb, YNiSb at 2.2 Å", "on_the_relaxed_bare_face": "each element's outermost atom lies at a depth of 0.0 Å for Sb, 0.1 Å for Y and 0.3 Å for Ni", "note": "The lattice lengths are the unstrained crystal's, and the bare levels the strained film's.", "hse06_gap_eV": 0.4, "r2scan_rvv10_gap_without_spin_orbit_coupling_eV": 0.4, "spin_orbit_coupling_included": true, "bare_ionisation_energy_eV": 3.84, "bare_electron_affinity_eV": 3.44}, "fit": "3 cells of YNiSb(110) on 2 of Ga₂AsP(112), with [1-1-2] along [11-1], in 86.8 Å² and 186 atoms; the film is strained by +1.5% and +1.2% in the plane and −0.7% along its normal", "values": {"valence_offset_eV": 0.5, "conduction_offset_eV": -0.86, "work_of_separation_J_per_m2": 1.41, "shortest_distance_across_A": 2.3, "interface_dipole_eV": -1.05, "alignment": "straddling (type I), with the lower conduction edge in YNiSb and the higher valence edge in YNiSb"}, "standard_errors": {}, "definitions": {"valence_offset_eV": "The film's valence edge less the substrate's.", "conduction_offset_eV": "The film's conduction edge less the substrate's.", "work_of_separation_J_per_m2": "The energy to part the interface into two relaxed slabs, with the film still strained.", "shortest_distance_across_A": "The shortest distance between an atom of the substrate and one of the film.", "interface_dipole_eV": "How far joining raises the film's levels against the substrate's, from where a common vacuum level puts them."}, "search": ["the learned potential PET-MAD, with D3's dispersion, relaxed 32 placings, and has a work of separation of 1.40 J/m² for this one", "Ga₂AsP ends, before relaxing and in one cell of its face, in Ga₂AsP, Ga₂AsP at 2.0 Å", "YNiSb ends, before relaxing and in one cell of its face, in YNiSb, YNiSb at 2.2 Å", "Ga₂AsP's indices are on its ordered cell's axes, and its (112) is the (110) face of its parent zincblende"], "other_endings": [], "bonding": "shortest distance across 2.30 Å (Ni–P, the film's atom first); contacts within 1.17 times their covalent radii and 0.7 Å of both atoms' shortest: Ni–P 1.2 per nm² at 2.30 Å, Ni–Ga 2.3 per nm² at 2.39–2.40 Å, Ni–As 1.2 per nm² at 2.47 Å, Y–P 2.3 per nm² at 2.70–3.00 Å, Sb–As 1.2 per nm² at 2.74 Å, Y–As 2.3 per nm² at 2.76–3.08 Å, Sb–Ga 3.5 per nm² at 2.86–2.95 Å, Y–Ga 3.5 per nm² at 2.96–3.05 Å", "structure": {"cell_A": [[0.0, 7.845, 0.0], [-11.065, 0.0, 0.0], [0.0, 0.0, 57.6]], "symbols": "Ga As P Ga Ga As P Ga Ga As P Ga Ga As P Ga Ga As P Ga Ga As P Ga Ga As P Ga Ga As P Ga Ga As P Ga Ga As P Ga Ga As P Ga Ga As P Ga Ga As P Ga Ga As P Ga Ga As P Ga Ga As P Ga Ga As P Ga Ga As P Ga Ga As P Ga Ga As P Ga Ga As P Ga Ga As P Ga Ga As P Ga Ga As P Ga Y Ni Sb Y Ni Sb Y Ni Sb Y Ni Sb Y Ni Sb Y Ni Sb Y Ni Sb Y Ni Sb Y Ni Sb Y Ni Sb Y Ni Sb Y Ni Sb Y Ni Sb Y Ni Sb Y Ni Sb Y Ni Sb Y Ni Sb Y Ni Sb Y Ni Sb Y Ni Sb Y Ni Sb Y Ni Sb Y Ni Sb Y Ni Sb Y Ni Sb Y Ni Sb Y Ni Sb Y Ni Sb Y Ni Sb Y Ni Sb", "substrate_atoms": 96, "positions_from_the_learned_potential_A": [[-3.71, 3.82, 7.48], [-2.58, 5.83, 6.8], [-2.62, 1.84, 6.92], [-3.8, 7.78, 7.52], [-1.37, 1.84, 8.94], [-5.54, 3.85, 9.03], [-5.54, 7.76, 9.07], [-1.41, 5.85, 8.98], [-4.12, 7.74, 10.99], [-2.74, 1.89, 10.99], [-2.75, 5.8, 10.98], [-4.15, 3.88, 11.04], [-1.38, 5.77, 12.93], [-5.53, 7.76, 12.96], [-5.53, 3.84, 12.96], [-1.38, 1.92, 12.99], [-4.15, 3.82, 14.89], [-2.77, 5.81, 14.92], [-2.77, 1.89, 14.92], [-4.15, 7.81, 14.96], [-1.38, 1.87, 16.85], [-5.53, 3.86, 16.88], [-5.53, 7.78, 16.88], [-1.38, 5.86, 16.92], [-4.15, 7.76, 18.81], [-2.77, 1.91, 18.84], [-2.77, 5.83, 18.84], [-4.15, 3.91, 18.88], [-1.38, 5.81, 20.77], [-5.53, 7.8, 20.8], [-5.53, 3.88, 20.8], [-1.38, 1.96, 20.84], [-4.15, 3.86, 22.73], [-2.77, 5.85, 22.77], [-2.77, 1.93, 22.77], [-4.15, 0.0, 22.8], [-1.38, 1.86, 24.68], [-5.53, 3.86, 24.7], [-5.59, 7.8, 24.71], [-1.32, 5.94, 24.72], [-4.24, 7.8, 26.64], [-2.76, 1.88, 26.66], [-2.75, 5.96, 26.57], [-3.98, 3.99, 26.54], [-1.84, 5.93, 28.74], [-5.82, 7.81, 28.58], [-5.07, 4.12, 28.53], [-1.46, 1.8, 28.71], [-9.24, 3.82, 7.48], [-8.11, 5.83, 6.8], [-8.15, 1.84, 6.92], [-9.33, 7.78, 7.52], [-6.9, 1.84, 8.94], [-0.01, 3.85, 9.03], [-0.0, 7.76, 9.07], [-6.94, 5.85, 8.98], [-9.65, 7.74, 10.99], [-8.27, 1.89, 10.99], [-8.28, 5.8, 10.98], [-9.68, 3.88, 11.04], [-6.92, 5.77, 12.93], [-11.07, 7.76, 12.96], [-0.0, 3.84, 12.96], [-6.92, 1.92, 12.99], [-9.68, 3.82, 14.89], [-8.3, 5.81, 14.92], [-8.3, 1.89, 14.92], [-9.68, 7.81, 14.96], [-6.92, 1.87, 16.85], [-0.0, 3.86, 16.88], [-11.07, 7.78, 16.88], [-6.92, 5.86, 16.92], [-9.68, 7.76, 18.81], [-8.3, 1.91, 18.84], [-8.3, 5.83, 18.84], [-9.68, 3.91, 18.88], [-6.92, 5.81, 20.77], [-11.07, 7.8, 20.8], [-0.0, 3.88, 20.8], [-6.92, 1.96, 20.84], [-9.68, 3.86, 22.73], [-8.3, 5.85, 22.77], [-8.3, 1.93, 22.77], [-9.68, 0.0, 22.8], [-6.95, 1.9, 24.72], [-0.05, 3.88, 24.72], [-10.98, 7.84, 24.76], [-6.92, 5.84, 24.74], [-9.56, 7.76, 26.69], [-8.28, 2.01, 26.82], [-8.4, 5.72, 26.64], [-9.86, 3.85, 26.78], [-6.9, 5.59, 28.38], [-11.04, 7.67, 28.66], [-0.02, 3.77, 28.83], [-6.58, 2.34, 28.6], [-1.59, 7.84, 50.73], [-2.46, 2.68, 50.55], [-10.83, 2.58, 50.8], [-1.57, 3.95, 48.51], [-2.49, 6.57, 48.52], [-3.42, 1.31, 48.53], [-1.57, 0.02, 46.3], [-2.5, 2.62, 46.3], [-10.8, 2.63, 46.3], [-1.57, 3.94, 44.09], [-2.5, 6.54, 44.09], [-3.42, 1.32, 44.09], [-1.57, 0.02, 41.87], [-2.5, 2.62, 41.87], [-10.8, 2.63, 41.87], [-1.57, 3.94, 39.66], [-2.5, 6.54, 39.66], [-3.42, 1.32, 39.66], [-1.57, 0.02, 37.44], [-2.5, 2.62, 37.44], [-10.8, 2.63, 37.44], [-1.55, 3.94, 35.26], [-2.53, 6.54, 35.29], [-3.46, 1.34, 35.26], [-1.55, 0.08, 33.17], [-2.53, 2.6, 33.11], [-10.77, 2.66, 33.0], [-1.73, 3.91, 30.91], [-2.38, 6.53, 31.0], [-3.3, 1.19, 30.84], [-8.97, 5.22, 50.73], [-9.84, 0.07, 50.55], [-7.15, 7.81, 50.8], [-8.94, 1.34, 48.51], [-9.86, 3.95, 48.52], [-10.8, 6.54, 48.53], [-8.95, 5.25, 46.3], [-9.88, 0.01, 46.3], [-7.11, 0.02, 46.3], [-8.95, 1.33, 44.09], [-9.88, 3.93, 44.09], [-10.8, 6.55, 44.09], [-8.95, 5.25, 41.87], [-9.88, 0.01, 41.87], [-7.11, 0.02, 41.87], [-8.95, 1.33, 39.66], [-9.88, 3.93, 39.66], [-10.8, 6.55, 39.66], [-8.95, 5.25, 37.44], [-9.88, 0.01, 37.44], [-7.11, 0.02, 37.44], [-8.92, 1.33, 35.21], [-9.86, 3.91, 35.26], [-10.78, 6.57, 35.27], [-8.92, 5.29, 33.13], [-9.8, 0.13, 32.9], [-7.08, 0.03, 32.84], [-9.13, 1.37, 30.52], [-10.01, 4.02, 30.84], [-10.86, 6.48, 31.11], [-5.28, 2.61, 50.73], [-6.15, 5.3, 50.55], [-3.46, 5.19, 50.8], [-5.25, 6.57, 48.51], [-6.17, 1.34, 48.52], [-7.11, 3.93, 48.53], [-5.26, 2.64, 46.3], [-6.19, 5.24, 46.3], [-3.42, 5.24, 46.3], [-5.26, 6.56, 44.09], [-6.19, 1.31, 44.09], [-7.11, 3.94, 44.09], [-5.26, 2.64, 41.87], [-6.19, 5.24, 41.87], [-3.42, 5.24, 41.87], [-5.26, 6.56, 39.66], [-6.19, 1.31, 39.66], [-7.11, 3.94, 39.66], [-5.26, 2.64, 37.44], [-6.19, 5.24, 37.44], [-3.42, 5.24, 37.44], [-5.3, 6.58, 35.21], [-6.18, 1.34, 35.18], [-7.08, 3.92, 35.23], [-5.27, 2.62, 32.91], [-6.19, 5.23, 32.98], [-3.42, 5.24, 33.12], [-5.01, 6.21, 30.66], [-6.21, 1.19, 30.66], [-7.42, 4.01, 30.82]], "relaxed_positions_A": [[-3.71, 3.82, 7.48], [-2.58, 5.83, 6.8], [-2.62, 1.84, 6.92], [-3.8, 7.78, 7.52], [-1.37, 1.84, 8.94], [-5.54, 3.85, 9.03], [-5.54, 7.76, 9.07], [-1.41, 5.85, 8.98], [-4.12, 7.74, 10.99], [-2.74, 1.89, 10.99], [-2.75, 5.8, 10.98], [-4.15, 3.88, 11.04], [-1.38, 5.77, 12.93], [-5.53, 7.76, 12.96], [-5.53, 3.84, 12.96], [-1.38, 1.92, 12.99], [-4.15, 3.82, 14.89], [-2.77, 5.81, 14.92], [-2.77, 1.89, 14.92], [-4.15, 7.81, 14.96], [-1.38, 1.87, 16.85], [-5.53, 3.86, 16.88], [-5.53, 7.78, 16.88], [-1.38, 5.86, 16.92], [-4.15, 7.76, 18.81], [-2.77, 1.91, 18.84], [-2.77, 5.83, 18.84], [-4.15, 3.91, 18.88], [-1.38, 5.81, 20.77], [-5.53, 7.8, 20.8], [-5.53, 3.88, 20.8], [-1.38, 1.96, 20.84], [-4.15, 3.86, 22.73], [-2.77, 5.85, 22.77], [-2.77, 1.93, 22.77], [-4.15, 0.0, 22.8], [-1.38, 1.85, 24.68], [-5.52, 3.87, 24.71], [-5.59, 7.8, 24.72], [-1.32, 5.95, 24.72], [-4.24, 7.79, 26.66], [-2.75, 1.88, 26.67], [-2.72, 5.96, 26.58], [-3.96, 3.99, 26.55], [-1.82, 5.94, 28.77], [-5.85, 7.8, 28.57], [-5.07, 4.11, 28.53], [-1.45, 1.82, 28.72], [-9.24, 3.82, 7.48], [-8.11, 5.83, 6.8], [-8.15, 1.84, 6.92], [-9.33, 7.78, 7.52], [-6.9, 1.84, 8.94], [-0.01, 3.85, 9.03], [-0.0, 7.76, 9.07], [-6.94, 5.85, 8.98], [-9.65, 7.74, 10.99], [-8.27, 1.89, 10.99], [-8.28, 5.8, 10.98], [-9.68, 3.88, 11.04], [-6.92, 5.77, 12.93], [-11.07, 7.76, 12.96], [0.0, 3.84, 12.96], [-6.92, 1.92, 12.99], [-9.68, 3.82, 14.89], [-8.3, 5.81, 14.92], [-8.3, 1.89, 14.92], [-9.68, 7.81, 14.96], [-6.92, 1.87, 16.85], [0.0, 3.86, 16.88], [-11.07, 7.78, 16.88], [-6.92, 5.86, 16.92], [-9.68, 7.76, 18.81], [-8.3, 1.91, 18.84], [-8.3, 5.83, 18.84], [-9.68, 3.91, 18.88], [-6.92, 5.81, 20.77], [-11.07, 7.8, 20.8], [0.0, 3.88, 20.8], [-6.92, 1.96, 20.84], [-9.68, 3.86, 22.73], [-8.3, 5.85, 22.77], [-8.3, 1.93, 22.77], [-9.68, 0.0, 22.8], [-6.95, 1.9, 24.72], [-0.05, 3.88, 24.72], [-10.98, 7.84, 24.76], [-6.93, 5.84, 24.76], [-9.58, 7.77, 26.72], [-8.28, 2.01, 26.81], [-8.41, 5.73, 26.65], [-9.87, 3.86, 26.78], [-6.94, 5.55, 28.43], [-11.02, 7.7, 28.7], [-0.02, 3.8, 28.84], [-6.59, 2.33, 28.6], [-1.58, 7.86, 50.75], [-2.46, 2.7, 50.57], [-10.83, 2.6, 50.82], [-1.56, 3.97, 48.54], [-2.48, 6.59, 48.54], [-3.42, 1.33, 48.56], [-1.56, 0.04, 46.33], [-2.49, 2.64, 46.33], [-10.79, 2.65, 46.33], [-1.56, 3.96, 44.11], [-2.49, 6.56, 44.11], [-3.42, 1.34, 44.11], [-1.56, 0.04, 41.9], [-2.49, 2.64, 41.9], [-10.79, 2.65, 41.9], [-1.56, 3.96, 39.68], [-2.49, 6.56, 39.68], [-3.42, 1.34, 39.68], [-1.56, 0.04, 37.47], [-2.49, 2.64, 37.47], [-10.79, 2.65, 37.47], [-1.56, 3.95, 35.28], [-2.52, 6.55, 35.31], [-3.46, 1.36, 35.28], [-1.55, 0.1, 33.19], [-2.54, 2.62, 33.12], [-10.77, 2.67, 33.03], [-1.73, 3.9, 30.92], [-2.38, 6.52, 31.03], [-3.29, 1.18, 30.87], [-8.96, 5.24, 50.75], [-9.83, 0.09, 50.57], [-7.14, 7.83, 50.82], [-8.94, 1.36, 48.54], [-9.86, 3.97, 48.54], [-10.79, 6.56, 48.56], [-8.94, 5.27, 46.33], [-9.87, 0.03, 46.33], [-7.1, 0.03, 46.33], [-8.94, 1.35, 44.11], [-9.87, 3.95, 44.11], [-10.79, 6.57, 44.11], [-8.94, 5.27, 41.9], [-9.87, 0.03, 41.9], [-7.1, 0.03, 41.9], [-8.94, 1.35, 39.68], [-9.87, 3.95, 39.68], [-10.79, 6.57, 39.68], [-8.94, 5.27, 37.47], [-9.87, 0.03, 37.47], [-7.1, 0.03, 37.47], [-8.91, 1.35, 35.22], [-9.86, 3.93, 35.28], [-10.79, 6.58, 35.29], [-8.92, 5.31, 33.16], [-9.82, 0.1, 32.96], [-7.08, 0.04, 32.85], [-9.11, 1.38, 30.57], [-10.03, 4.02, 30.88], [-10.86, 6.47, 31.14], [-5.27, 2.63, 50.75], [-6.14, 5.32, 50.57], [-3.45, 5.21, 50.82], [-5.25, 6.59, 48.54], [-6.17, 1.36, 48.54], [-7.11, 3.95, 48.56], [-5.25, 2.66, 46.33], [-6.18, 5.26, 46.33], [-3.42, 5.26, 46.33], [-5.25, 6.58, 44.11], [-6.18, 1.33, 44.11], [-7.1, 3.96, 44.11], [-5.25, 2.66, 41.9], [-6.18, 5.26, 41.9], [-3.42, 5.26, 41.9], [-5.25, 6.58, 39.68], [-6.18, 1.33, 39.68], [-7.1, 3.96, 39.68], [-5.25, 2.66, 37.47], [-6.18, 5.26, 37.47], [-3.42, 5.26, 37.47], [-5.29, 6.59, 35.22], [-6.18, 1.35, 35.2], [-7.07, 3.94, 35.24], [-5.27, 2.63, 32.92], [-6.19, 5.24, 32.99], [-3.42, 5.25, 33.13], [-4.99, 6.23, 30.66], [-6.18, 1.21, 30.67], [-7.44, 4.07, 30.83]], "largest_force_eV_per_A": 0.014}, "run_times": ["structure search with the learned potential PET-MAD and D3 (186 atoms): 438 s on 16 vCPUs (AMD EPYC).", "r²SCAN+rVV10 potentials and edges of a bulk crystal in our DFT code, 2 runs (3 to 4 atoms): 7 s each on 16 vCPUs (Intel Xeon).", "HSE06 band edges of a bulk crystal in our DFT code, 2 runs (3 to 4 atoms): 6 to 7 s each on 16 vCPUs (AMD EPYC).", "r²SCAN+rVV10 relaxation of a slab in our DFT code, 3 runs (90 to 186 atoms): 109 to 643 s each on 16 vCPUs (AMD EPYC, Intel Xeon).", "r²SCAN+rVV10 single point of a slab in our DFT code, 3 runs (90 to 186 atoms): 62 to 419 s each on 16 vCPUs (AMD EPYC)."]}